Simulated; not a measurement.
{"series": "Wet etching by OH⁻, with 3 further water molecules: MO(OH)₂–OMO(OH)₂", "what_changes": "the element M", "about": "These values are gathered from the members' own records, and the series may have further members that aren't given here. A pair of members is compared in the methods that have both. The methods disagree on it if two put it in opposite orders, each by more than any stated margin, and it's otherwise too close to tell if one is within that margin. Signs are counted likewise. A percentage is null where the mean size is within the margin. Agreement between methods doesn't show that they're right.", "quantities": [{"quantity": "the free-energy barrier at 25 °C, in kJ/mol, as the largest rise from the separate reactants, their complex or an intermediate", "methods_and_checks": ["Each cluster is a free molecule, whose name gives the bond that breaks after a dash, or as atoms 1 and 2 of its SMILES, and one step's rate isn't a film's etch rate. The functionals' values are def2-TZVPD single points by PySCF 2.15.1, in SMD water unless another continuum is named, on B3LYP-D4's structures, which a learned potential proposed, and with B3LYP-D4's vibrations. Any CCSD(T) is Psi4 1.11's DLPNO, with MP2's correction to the basis limit and ωB97M-V's solvation. The separate reactants are the cluster alone, and the etchant with its waters, each at 1 mol/L but for water, which is pure. Every method's barrier is along the path whose top is the lowest found by ωB97M-V, though it may start from a minimum beside that path, and every method's highest free energy is on that same path, which needn't be the lowest by the other methods. These calculations missed their check against measurements. ωB97M-V's barriers are 13 kJ/mol (17%) off on average for molecules in water, and order 49 of 53 clearly different pairs rightly, but its differences are about as far off as the measured ones are large. Against films' etch rates it's 27 kJ/mol (30%) off for Si, Ge and their compounds, and 44 (54%) too low for metals' oxides. It orders only 24 of 35 clear pairs of films rightly, and wrongly makes nitride faster than silica in dilute HF, and Ge slower than Si in H₂O₂.", "A metal starts with at most four neighbours here, fewer than it has in many solids, and so may react far more easily than its film. Its levels include its uptake of water, which is taken to be fast, so they aren't like for like with a nonmetal's. It can take up only the case's own few waters, which it shares with any second metal, so it may still have too few.", "Water's own path also runs in such a bath, so a barrier above water's doesn't mean that this etchant slows the step."], "members": [{"member": "VO(OH)₂–OVO(OH)₂", "note": "Hydrolysis. Its record lists a doubt.", "ωB97M-V": 40.1, "PBE0-D3(BJ)": 49.4, "r²SCAN-D4": 45.2, "LC-ωPBE-D3(BJ)": 39.5, "ωB97M-V in C-PCM": 35.5}, {"member": "NbO(OH)₂–ONbO(OH)₂", "note": "Hydrolysis. Its record lists a doubt.", "ωB97M-V": 24.9, "PBE0-D3(BJ)": 31.4, "r²SCAN-D4": 28.3, "LC-ωPBE-D3(BJ)": 25.1, "ωB97M-V in C-PCM": 26.5}, {"member": "TaO(OH)₂–OTaO(OH)₂", "note": "Hydrolysis.", "ωB97M-V": 52.5, "PBE0-D3(BJ)": 49.6, "r²SCAN-D4": 49.9, "LC-ωPBE-D3(BJ)": 52.8, "ωB97M-V in C-PCM": 56.1}], "agreement": {"margin": 4.0, "all methods": {"on_each_member's_sign": {"agree": 3, "disagree": 0}, "on_each_pair's_order": {"agree": 2, "disagree": 0, "too_close_to_tell": 1}}, "PBE0-D3(BJ) against ωB97M-V": {"on_each_member's_sign": {"agree": 3, "disagree": 0}, "on_each_pair's_order": {"agree": 2, "disagree": 0, "too_close_to_tell": 1}, "mean_difference": 4.3, "mean_absolute_difference_as_percent_of_the_mean_size": 15.9, "mean_absolute_difference_in_changes_between_members_as_percent_of_their_mean_size": 44.2}, "r²SCAN-D4 against ωB97M-V": {"on_each_member's_sign": {"agree": 3, "disagree": 0}, "on_each_pair's_order": {"agree": 3, "disagree": 0}, "mean_difference": 1.97, "mean_absolute_difference_as_percent_of_the_mean_size": 9.4, "mean_absolute_difference_in_changes_between_members_as_percent_of_their_mean_size": 27.9}, "LC-ωPBE-D3(BJ) against ωB97M-V": {"on_each_member's_sign": {"agree": 3, "disagree": 0}, "on_each_pair's_order": {"agree": 3, "disagree": 0}, "mean_difference": -0.0333, "mean_absolute_difference_as_percent_of_the_mean_size": 0.9, "mean_absolute_difference_in_changes_between_members_as_percent_of_their_mean_size": 3.3}, "ωB97M-V in C-PCM against ωB97M-V": {"on_each_member's_sign": {"agree": 3, "disagree": 0}, "on_each_pair's_order": {"agree": 3, "disagree": 0}, "mean_difference": 0.2, "mean_absolute_difference_as_percent_of_the_mean_size": 8.3, "mean_absolute_difference_in_changes_between_members_as_percent_of_their_mean_size": 29.7}}}, {"quantity": "the path's highest free energy above the separate reactants at 25 °C, in kJ/mol", "methods_and_checks": ["Each cluster is a free molecule, whose name gives the bond that breaks after a dash, or as atoms 1 and 2 of its SMILES, and one step's rate isn't a film's etch rate. The functionals' values are def2-TZVPD single points by PySCF 2.15.1, in SMD water unless another continuum is named, on B3LYP-D4's structures, which a learned potential proposed, and with B3LYP-D4's vibrations. Any CCSD(T) is Psi4 1.11's DLPNO, with MP2's correction to the basis limit and ωB97M-V's solvation. The separate reactants are the cluster alone, and the etchant with its waters, each at 1 mol/L but for water, which is pure. Every method's barrier is along the path whose top is the lowest found by ωB97M-V, though it may start from a minimum beside that path, and every method's highest free energy is on that same path, which needn't be the lowest by the other methods. These calculations missed their check against measurements. ωB97M-V's barriers are 13 kJ/mol (17%) off on average for molecules in water, and order 49 of 53 clearly different pairs rightly, but its differences are about as far off as the measured ones are large. Against films' etch rates it's 27 kJ/mol (30%) off for Si, Ge and their compounds, and 44 (54%) too low for metals' oxides. It orders only 24 of 35 clear pairs of films rightly, and wrongly makes nitride faster than silica in dilute HF, and Ge slower than Si in H₂O₂.", "A metal starts with at most four neighbours here, fewer than it has in many solids, and so may react far more easily than its film. Its levels include its uptake of water, which is taken to be fast, so they aren't like for like with a nonmetal's. It can take up only the case's own few waters, which it shares with any second metal, so it may still have too few.", "Water's own path also runs in such a bath, so a barrier above water's doesn't mean that this etchant slows the step."], "members": [{"member": "VO(OH)₂–OVO(OH)₂", "ωB97M-V": -23.4, "PBE0-D3(BJ)": -20.7, "r²SCAN-D4": -27.7, "LC-ωPBE-D3(BJ)": -16.2, "ωB97M-V in C-PCM": -32.3}, {"member": "NbO(OH)₂–ONbO(OH)₂", "ωB97M-V": -57.7, "PBE0-D3(BJ)": -30.7, "r²SCAN-D4": -53.6, "LC-ωPBE-D3(BJ)": -48.5, "ωB97M-V in C-PCM": -93.7}, {"member": "TaO(OH)₂–OTaO(OH)₂", "ωB97M-V": -90.0, "PBE0-D3(BJ)": -62.3, "r²SCAN-D4": -85.1, "LC-ωPBE-D3(BJ)": -84.8, "ωB97M-V in C-PCM": -141.2}], "agreement": {"margin": 4.0, "all methods": {"on_each_member's_sign": {"agree": 3, "disagree": 0}, "on_each_pair's_order": {"agree": 3, "disagree": 0}}, "PBE0-D3(BJ) against ωB97M-V": {"on_each_member's_sign": {"agree": 3, "disagree": 0}, "on_each_pair's_order": {"agree": 3, "disagree": 0}, "mean_difference": 19.1, "mean_absolute_difference_as_percent_of_the_mean_size": 33.5, "mean_absolute_difference_in_changes_between_members_as_percent_of_their_mean_size": 37.5}, "r²SCAN-D4 against ωB97M-V": {"on_each_member's_sign": {"agree": 3, "disagree": 0}, "on_each_pair's_order": {"agree": 3, "disagree": 0}, "mean_difference": 1.57, "mean_absolute_difference_as_percent_of_the_mean_size": 7.8, "mean_absolute_difference_in_changes_between_members_as_percent_of_their_mean_size": 13.8}, "LC-ωPBE-D3(BJ) against ωB97M-V": {"on_each_member's_sign": {"agree": 3, "disagree": 0}, "on_each_pair's_order": {"agree": 3, "disagree": 0}, "mean_difference": 7.2, "mean_absolute_difference_as_percent_of_the_mean_size": 12.6, "mean_absolute_difference_in_changes_between_members_as_percent_of_their_mean_size": 6.0}, "ωB97M-V in C-PCM against ωB97M-V": {"on_each_member's_sign": {"agree": 3, "disagree": 0}, "on_each_pair's_order": {"agree": 3, "disagree": 0}, "mean_difference": -32.0, "mean_absolute_difference_as_percent_of_the_mean_size": 56.2, "mean_absolute_difference_in_changes_between_members_as_percent_of_their_mean_size": 63.5}}}]}